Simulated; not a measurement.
{"reaction": "Rh(acac)(cod) + SiH3N(CH3)2 → Rh(N(CH3)2)(cod) + SiH3OC(CH3)(CHC(CH3)(O))", "what": "Exchange of ligands in the gas: acac on Rh changes places with N(CH3)2 on the Si of SiH3N(CH3)2.", "abbreviations": {"acac": "acetylacetonate, C5H7O2", "cod": "1,5-cyclooctadiene, C8H12"}, "about": "One reaction of two uncharged molecules in the gas. The first is a precursor for atomic layer or chemical vapour deposition, a fragment of one or the product of its earlier exchanges, and the other a co-reactant, etchant, by-product or radical that it may meet. Such reactions run where doses overlap, and are only analogues of those on a surface. The reaction was listed by rule, so the same pair may react faster in another way, and its molecules may never have been made. Each is taken as a monomer, though some, such as BH3 and many of Al's, dimerise. Formulas show which atoms are joined, and no multiple bonds.", "method": {"program": "PySCF 2.15.1, in Gaussian basis sets with density fitting. Elements beyond Kr have scalar-relativistic core potentials, and lighter ones no relativity.", "search": "The learned potential OrbMol-v2 searched each molecule's shapes, conformers and spins. It sought the path from random guesses with the bonds half made, and by drawing the free molecules together, and followed each saddle down on both sides. Isomers of one complex are taken to interconvert freely.", "structures": "The lowest few forms of each molecule and the lowest path's saddles were relaxed in ωB97X-D3(BJ), in def2-TZVP with def2-SVP on C and H. So were that path's intermediates, and the reactants' complex and the deepest one where the potential binds them by over 34 kJ/mol, in one whole spin. That functional also gave the harmonic vibrations (by finite differences), the dipoles, the Mayer bond orders and the Hirshfeld charges, whose free atoms are spherical, spin-restricted Hartree–Fock ones.", "energies": "Single points on those structures in def2-TZVPD, with no counterpoise correction. ωB97M-V is the main method, and each molecule has the spin that is lowest in it. Open shells are unrestricted, and so is a singlet saddle, pair's complex or molecule with a partly filled d shell, where ωB97X-D3(BJ) finds that lower. Those states were tested for stability only in that functional, from which the others start. The d⁰ molecules of Cr, Ru and Os were tested too, unless a doubt says otherwise, but are taken as open shells only where all four functionals prefer that by 8 kJ/mol or more, since exact exchange favours it. Other singlet molecules are restricted and untested. r²SCAN has no exact exchange, and usually puts barriers too low. Spin–orbit coupling is left out, but for the levels of free O, OH and halogen atoms, which are from separate first-order PBE0 runs in our DFT code.", "thermal_terms": "Ideal gases at 1 bar, of rigid rotors with unscaled harmonic vibrations, each in one conformer. The entropy of modes under about 100 cm⁻¹ is damped by Grimme's formula. All the methods share these terms."}, "known_errors": ["Against measurements on small molecules, ωB97M-V missed three of our five marks. Its reaction enthalpies are off by 7 kJ/mol on average (8%) in 27 cases with no transition metal, which passed, and by 20 (24%) in 14 with one, which missed. Its 16 rates of abstraction are off threefold on average, which passed. Its 12 other rates are off twentyfold, and their changes between like cases by 106%, which missed. The worst are its only two of transition metals: Ti(NMe2)4 with NH3 is ten million times too slow, for no known reason, and Fe(CO)4 with H2, which changes spin, 20,000 times too fast. Its 20 activation energies are off by 7 kJ/mol (42%), which missed. In that order CCSD(T), which lacks that Ti case, is off by 6%, 16%, elevenfold, eightfold and 21%. Four more cases have no calculated rate. Nearly all the rates are of silanes and germanes, and none is of Mo, W, Ru, Rh or Ir, nor of an exchange between centres, a silylation, an addition to an oxo or a transfer of O.", "In 47 random cases with a rate, most of them small, a separate search from other random starts gave one over ten times higher in 1 (2%), by 300,000 times, and over ten times lower in 2.", "DFT refines only the potential's lowest saddle for a stage, unless that fails. "], "molecules": {"Rh(acac)(cod)": {"spin": "singlet", "reacting_bonds": ["Rh–O 2.05 Å, order 0.35; summed over that group's 2 donor atoms, 0.70"], "charges_e": ["Rh +0.34"], "dipole_D": 0.47, "symmetry_number": 2}, "SiH3N(CH3)2": {"spin": "singlet", "reacting_bonds": ["Si–N 1.72 Å, order 1.11"], "charges_e": ["Si +0.34"], "dipole_D": 1.06, "symmetry_number": 1}, "Rh(N(CH3)2)(cod)": {"spin": "singlet", "reacting_bonds": ["Rh–N 1.93 Å, order 0.72"], "charges_e": ["Rh +0.35"], "dipole_D": 1.1, "symmetry_number": 1}, "SiH3OC(CH3)(CHC(CH3)(O))": {"spin": "singlet", "reacting_bonds": ["Si–O 1.70 Å, order 0.90; summed over that group's 2 donor atoms, 1.13"], "charges_e": ["Si +0.35"], "dipole_D": 3.84, "symmetry_number": 1}}, "reaction_enthalpy_at_298_K_kJ_mol": {"ωB97M-V": 165.5, "PW6B95-D3(BJ)": 156.4, "PBE0-D3(BJ)": 158.8, "r²SCAN-D4": 160.8, "range": "9.1 kJ/mol, 6% of their mean size", "signs": "agree"}, "of_which_zero_point_kJ_mol": -3.8, "reaction_entropy_at_298_K_J_mol_K": 14.6, "ωB97M-V_reaction_free_energy_at_1_bar_kJ_mol": {"100 °C": 160.1, "200 °C": 158.8, "300 °C": 157.4, "400 °C": 156.1}, "paths": [{"whole_spin": "singlet", "tries": 264, "path": "None was found, which doesn't show that the reaction is slow.", "lowest_complexes_found": [{"what": "the products' complex", "enthalpy_over_the_free_reactants_at_298_K_kJ_mol": {"ωB97M-V": -30.9, "PW6B95-D3(BJ)": -36.0, "PBE0-D3(BJ)": -36.4, "r²SCAN-D4": -29.8, "range": "6.6 kJ/mol, 20% of their mean size", "signs": "agree"}, "entropy_at_298_K_J_mol_K": -202.2, "parting": ["Rh–O 3.90 Å, order 0.00", "Si–N 1.85 Å, order 0.80"], "forming": ["Rh–N 2.15 Å, order 0.32", "Si–O 1.85 Å, order 0.68; summed over that group's 2 donor atoms, 1.31"], "other_bonds_between_the_two": ["Rh–Si 2.63 Å, order 0.30", "Rh–H 1.67 Å, order 0.49"], "charge_on_the_first_reactants_atoms_e": 0.15}]}], "run_times": ["search over shapes, conformers and spins, with the learned potential OrbMol-v2, 2 runs (30 to 35 atoms): 146 to 163 s each on 16 vCPUs (AMD EPYC).", "ωB97X-D3(BJ) relaxations and vibrations, and single points in four functionals, in PySCF, 2 runs (30 to 35 atoms): 3,752 to 6,096 s each on 16 vCPUs (AMD EPYC).", "search over shapes, conformers and spins, with the learned potential OrbMol-v2, 2 runs (13 to 18 atoms): 20 to 99 s each on 4 vCPUs (AMD EPYC).", "ωB97X-D3(BJ) relaxations and vibrations, and single points in four functionals, in PySCF (13 atoms): 245 s on 4 vCPUs (AMD EPYC).", "ωB97X-D3(BJ) relaxations and vibrations, and single points in four functionals, in PySCF (18 atoms): 952 s on 8 vCPUs (AMD EPYC).", "search for a reaction's path, with the learned potential OrbMol-v2 (48 atoms): 4,801 s on 16 vCPUs (AMD EPYC).", "ωB97X-D3(BJ) relaxation of a complex, its vibrations, and single points in four functionals, in PySCF (48 atoms): 26,295 s on 32 vCPUs (Intel Xeon).", "search for a reaction's path, with the learned potential OrbMol-v2 (48 atoms): 2,996 s on 32 vCPUs (Intel Xeon)."]}